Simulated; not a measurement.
{"formula": "La4RhAl12", "space_group": "Im-3m", "property": "plasma frequency and Fermi velocity", "method": {"name": "r²SCAN", "program": "The DFT code and BoltzTraP2 26.3.1", "known_error": "In our tests on 28 metals, its plasma frequencies missed the measured ones by 13% in the median and were mostly too high, most of all in the magnets Fe and FeSn, at 1.7 and 2.6 times the measured."}, "notes": ["BoltzTraP2 interpolated the bands from 413 irreducible k-points. The sums over the Fermi surface are at 300 K, without spin–orbit coupling. The plasma frequency is Drude's, unscreened. All electrons are taken to have one mean free path λ, which isn't calculated. Correlations that make electrons heavier are left out."], "structure": {"cell": {"a": 8.913}, "sites": [["La", "8c", 0.25, 0.25, 0.25], ["Rh", "2a", 0, 0, 0], ["Al", "12d", 0.25, 0, 0.5], ["Al", "12e", 0.2855, 0, 0]], "relaxed_in": "r²SCAN", "starting_structure": "a guess, made by putting other elements into a known structure and scaling its cell"}, "values": {"plasma_frequency_eV": 3.39, "rms_fermi_velocity_1e5_m_per_s": 5.42, "resistivity_times_mean_free_path_1e-16_ohm_m2": 24.6}, "ground_state": {"method": "r²SCAN", "program": "dft", "energy_above_hull_meV_per_atom": 84, "magnetic_order": "none"}, "notes_on_the_results": {"notes": ["On their own k-mesh, these sums have 0.31 states per eV and atom at the Fermi level."]}, "run_times": {"this_property": ["r²SCAN single point with band energies (17 atoms, 5×5×5 k-mesh, bands at 16 k-points): 12 s on 4 vCPUs (AMD EPYC).", "r²SCAN single point with band energies, 8 runs (17 atoms, 5×5×5 k-mesh): from 8 s (bands at 35 k-points) to 24 s (bands at 320 k-points) on 16 vCPUs (AMD EPYC), summing to 2.2 min.", "BoltzTraP2, band interpolation and Boltzmann transport, 5 runs (17 atoms): from 2 s (5 bands, 16 irreducible k-points) to 7 s (6 bands, 413 irreducible k-points) on 4 vCPUs (AMD EPYC), summing to 21 s.", "Together these used 38 vCPU-minutes."]}}